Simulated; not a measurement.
{"formula": "InMo4S8", "space_group": "F-43m", "property": "band gap", "method": {"name": "HSE06, without phonons or spin–orbit coupling", "program": "dft", "known_error": "We have no test on such magnets, and in our tests on 44 magnetic insulators of 3d metals HSE06 missed the measured gap by 0.7 eV on average."}, "notes": ["HSE06's band edges were sought on its k-mesh, at points where the ground state's bands lie at or near their edges, and where its own levels pointed to a narrower gap. So a place that symmetry doesn't fix is usually taken from those bands, and is only rough.", "HSE06 with spin–orbit coupling isn't set up here for magnets.", "Spin–orbit coupling, which is left out, may change this gap.", "An atomic sphere holds only a third to three quarters of a 4d or 5d ion's spin.", "Coordinates of k are in the reciprocal axes of the conventional cell.", "The remaining notes are on the crystal's structure and ground state.", "r²SCAN can choose the wrong magnetic order, or give one to a crystal that really has none."], "caution": "Some of these results are doubtful; see the notes after them.", "structure": {"cell": {"a": 9.938}, "sites": [["In", "4a", 0, 0, 0], ["Mo", "16e", 0.3989, 0.3989, 0.3989], ["S", "16e", 0.1407, 0.1407, 0.1407], ["S", "16e", 0.6313, 0.6313, 0.6313]], "relaxed_in": "r²SCAN", "starting_structure": "a guess, made by putting other elements into a known structure and scaling its cell"}, "values": {"band_gap_eV": 1.11, "gap_type": "direct", "valence_top_at": "near k = (0.8, 0.5, 0.2)", "conduction_bottom_at": "near k = (0.8, 0.5, 0.2)", "least_direct_gap_eV": 1.11, "band_gap_with_spin_orbit_eV": null, "sizes_of_the_largest_moments_within_atomic_spheres_μB": {"Mo": 0.19}}, "ground_state": {"method": "r²SCAN", "program": "dft", "energy_above_hull_meV_per_atom": 15, "band_gap_eV": 0.44, "magnetic_order": "ferromagnetic", "kind_of_order_is_decided_in_this_method": false}, "notes_on_the_results": {"notes": ["Both edges belong to the minority spin.", "HSE06 can hold up moments and open a false gap in a compound of a 4d or 5d metal that is really a metal, as many ruthenates and molybdates are.", "The remaining notes are on the crystal's structure and ground state.", "The magnetic order is undecided, since the lowest states are too close to rank with confidence.", "A distortion to a lower symmetry strains the crystal by up to 1.3% and shifts atoms by up to 0.05 Å, which is averaged out in the structure that is given. Before that averaging, 3/4 of Mo has 6 S at 2.34 to 2.63 Å and 1/4 has 6 S (3 at 2.36 and 3 at 2.64 Å). Without that distortion it may have no gap.", "The search for the ground state also went on from the structure and moments of another calculation of this crystal, which had ended lower than its usual starts, and whose times aren't counted here. That calculation began from its own structure, in space group F-43m, which may have been a measured one."]}, "run_times": {"this_property": ["HSE06 single point with band energies (13 atoms, 3×3×3 k-mesh, bands at 8 k-points, spin-polarised): 2.6 min on 16 vCPUs (Intel Xeon).", "PBEsol+U single point (13 atoms, 16 k-points, spin-polarised): 35 s on 4 vCPUs (Intel Xeon).", "PBEsol+U single point (13 atoms, 16 k-points, spin-polarised): 11 s on 16 vCPUs (Intel Xeon).", "HSE06 single point with band energies, 2 runs (13 atoms, 3×3×3 k-mesh, bands at 8 k-points, spin-polarised): 7.4 to 13 min each on 16 vCPUs (Intel Xeon).", "PBEsol+U search for the lowest filling of the orbitals (13 atoms, 16 k-points, spin-polarised, light settings): 3.2 min on 4 vCPUs (Intel Xeon).", "Together these used 6.5 vCPU-hours."]}}